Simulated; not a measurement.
{"property": "nucleation of a metal on a surface: a small cluster, flat against heaped", "metal": "In", "atoms": 4, "substrate": "graphene", "series": ["In clusters on graphene, by the number of atoms", "Clusters of 4 atoms on graphene, by the metal", "Clusters of 4 In atoms, by the substrate"], "slab": "It's one free-standing layer. Its cell has 50 atoms.", "method": "Plane-wave PAW DFT, with a dipole correction, a 4×4 k-mesh and 0.05 eV of Gaussian smearing, from which the energies are extrapolated to none. r²SCAN+rVV10 (cutoff 450 eV) chose the structures. PBEsol (420 eV) and rev-vdW-DF2 (420 eV) relaxed those again wherever they give a value, with no wider search. Each of these has its own lattice constant. In the DFT code each final energy had a search for lower electronic states with collinear spins, which doesn't try every magnetic order. There is no spin–orbit, zero-point or thermal term, and no vibrations were calculated. The free atom is in each method's lowest state, which needn't be the real atom's.", "search": "The learned potentials PET-MAD-S v1.6.0 and PET-OMat-S v1.0.0 (with D3) and a third one relaxed 490 random, grown and altered starts, and any that split or came within 4.3 Å of its periodic image was dropped. r²SCAN+rVV10 at 450 eV on a 2×2 k-mesh shifted off Γ began to relax 20 of their low structures, and went on with 8, of which 4 had the full settings. A potential also chose some of the relaxations' steps, but every structure here ends on DFT's own forces (at most 0.06 eV/Å, or 0.08 in the other relaxed methods).", "definitions": "A cluster is heaped if an atom sits on top of others, or stands over 1.2 Å above one and clearly further from the slab, so an upright one counts. Any other is called flat, and can be tilted, puckered or even three-dimensional. Either may be a saddle. One under which a bond of the slab has parted counts apart, as reacted. Reactions, alloying and defects weren't searched for. But for their difference, the energies are of the lower of flat and heaped, and a positive binding is a gain.", "known_errors": "This method missed our own marks against measurements. In r²SCAN+rVV10, dimers' binding on metals had a median error of 47% (0.09 eV; always guessing the measured median gives 34%), too strong in 6 of 14, with the right sign in 10 of 11 changes over 0.1 eV. Lone atoms' binding, nearly all on metals, had a median error of 26% (0.53 eV; always guessing the measured median gives 15%), too strong in 21 of 26, with the right sign in 48 of 62 changes over 0.1 eV. Whether the flat cluster of six is the lower gave the observed wetting in 50 of 59 pairs, and wrongly said 'wets' in 9 and 'does not wet' in 0, while guessing that metals alone are wetted gets 50. No nitride, silica or passivated face was among these. A search of twice the effort from another seed, on 25 random pairs of this sort, ended over 0.1 eV lower for 8 of 129 structures and as much higher for 1 (by at most 1.2 eV, or 11% of that one's binding against free atoms). It found 6 forms that the first hadn't, and missed 3. With a denser mesh (and a metal one layer thicker) or a wider sheet, the binding per atom of 12 clusters of four against free atoms moved by at most 0.09 eV (2%). Heaped less flat moved by at most 0.11 eV (10% of its mean size), but for one case whose new search missed the lowest heap, by 2.0 eV.", "energies_eV": {"heaped less flat, for the whole cluster (positive if flat is lower)": {"r²SCAN+rVV10": 0.42, "PBEsol": 0.4, "rev-vdW-DF2": 0.44}, "binding per atom, against lone adatoms": {"r²SCAN+rVV10": 0.6, "PBEsol": 0.52, "rev-vdW-DF2": 0.51}, "binding of the last atom, against a lone adatom": {"r²SCAN+rVV10": 1.29, "PBEsol": 1.27, "rev-vdW-DF2": 1.18}, "binding per atom, against free atoms": {"r²SCAN+rVV10": 1.47, "PBEsol": 1.47, "rev-vdW-DF2": 1.41}, "binding against two clusters, of 2 and 2 atoms": {"r²SCAN+rVV10": 1.57, "PBEsol": 1.66, "rev-vdW-DF2": 1.44}}, "agreement_on_the_sign": {"heaped less flat, for the whole cluster (positive if flat is lower)": "all 3 methods agree", "binding per atom, against lone adatoms": "all 3 methods agree"}, "structures_in_r²SCAN+rVV10": {"surface_cell_ang": [[12.27, 0.0], [6.14, 10.63]], "flat": {"shape": "planar", "raised_atoms": 0, "distances_between_neighbours_ang": [3.0, 3.0, 3.01, 3.01], "each_atom's_nearest_in_the_slab_ang": ["C 3.22", "C 3.09, C 3.10", "C 3.22", "C 3.09, C 3.10"], "heights_over_the_clean_slab's_highest_atom_but_H_ang": [3.08, 3.07, 3.09, 3.07], "largest_move_of_a_slab_atom_but_H_ang": 0.07, "bader_charge_e": 0.53, "atoms'_Hirshfeld_moments_muB": [0.1, 0.1, 0.1, 0.1], "moment_of_the_cell_muB": 0.5, "work_function_eV": 3.58, "binding_within_the_cluster_lifted_off_and_frozen_eV": 5.09, "binding_of_that_frozen_cluster_to_the_slab_eV": 0.77, "distance_to_its_periodic_image_ang": 8.1, "atoms_from_its_middle_ang": ["In -1.04 1.80 0.00", "In 1.88 1.08 -0.01", "In 1.04 -1.80 0.01", "In -1.88 -1.08 -0.01"], "nearest_slab_atoms_ang": ["C 1.24 0.71 -3.00", "C -1.22 -0.71 -3.00", "C -2.45 -1.42 -3.03", "C 2.47 1.42 -3.04", "C -1.22 0.71 -3.02", "C 0.01 1.42 -3.02", "C 0.01 -1.42 -3.02", "C 1.24 -0.71 -3.02", "C -2.45 1.42 -3.07", "C 0.01 2.84 -3.07", "C 0.01 -2.84 -3.07", "C 2.47 -1.42 -3.07", "C -2.45 2.84 -3.10", "C -1.22 3.55 -3.10", "C -3.68 -0.71 -3.06", "C 1.24 -3.55 -3.10", "C -2.45 -2.84 -3.06", "C 2.46 2.84 -3.06", "C 2.46 -2.84 -3.10", "C 3.69 0.71 -3.06"]}, "heaped": {"shape": "three-dimensional", "raised_atoms": 1, "distances_between_neighbours_ang": [2.95, 2.96, 2.96, 3.56, 3.56, 3.56], "each_atom's_nearest_in_the_slab_ang": ["C 3.29", "C 5.42", "C 3.29", "C 3.30"], "heights_over_the_clean_slab's_highest_atom_but_H_ang": [3.14, 5.27, 3.15, 3.16], "largest_move_of_a_slab_atom_but_H_ang": 0.05, "bader_charge_e": 0.42, "atoms'_Hirshfeld_moments_muB": [0.5, 0.7, 0.5, 0.5], "moment_of_the_cell_muB": 2.3, "work_function_eV": 3.79, "binding_within_the_cluster_lifted_off_and_frozen_eV": 4.73, "binding_of_that_frozen_cluster_to_the_slab_eV": 0.71, "distance_to_its_periodic_image_ang": 9.4, "atoms_from_its_middle_ang": ["In -1.03 -1.78 -0.54", "In 0.00 -0.01 1.59", "In 2.06 0.01 -0.53", "In -1.03 1.78 -0.52"], "nearest_slab_atoms_ang": ["C -1.22 -0.70 -3.64", "C 0.01 -1.41 -3.64", "C 1.24 -0.70 -3.64", "C 1.24 0.72 -3.64", "C -1.22 0.72 -3.64", "C 0.01 1.43 -3.64", "C -2.45 -1.41 -3.67", "C 0.01 -2.82 -3.67", "C 2.47 -1.41 -3.67", "C -2.45 1.43 -3.67", "C 2.47 1.43 -3.67", "C 0.01 2.85 -3.67", "C -2.45 -2.82 -3.69", "C -1.22 -3.53 -3.69", "C 3.70 -0.69 -3.69", "C -2.45 2.85 -3.69", "C 3.70 0.72 -3.69", "C -1.22 3.56 -3.69"]}}, "lone_adatom": {"binding_against_the_free_atom_eV": {"r²SCAN+rVV10": 0.86, "PBEsol": 0.96, "rev-vdW-DF2": 0.9}, "in_r²SCAN+rVV10": {"each_atom's_nearest_in_the_slab_ang": ["C 2.78, C 2.78, C 2.78, C 2.79, C 2.79, C 2.79"], "heights_over_the_clean_slab's_highest_atom_but_H_ang": [2.39], "largest_move_of_a_slab_atom_but_H_ang": 0.01, "bader_charge_e": 0.69, "atoms'_Hirshfeld_moments_muB": [0.0], "moment_of_the_cell_muB": 0.0, "work_function_eV": 2.61}}, "free_atom's_unpaired_electrons": {"r²SCAN+rVV10": 1.0, "PBEsol": 1.0, "rev-vdW-DF2": 1.0}, "clean_slab_in_r²SCAN+rVV10": {"work_function_eV": 4.27}, "other_runs": "Those of the lone adatom, the clean slab and the other references are in this pair's record of two atoms, and each smaller cluster's in its own.", "run_times": ["relaxations with a learned potential, and not DFT, 5 runs (54 atoms): 1 to 11 s each on one shared H100.", "search for a cluster's structures on the learned potential PET-MAD-S v1.6.0 (54 atoms): 217 s on 8 vCPUs (Intel Xeon).", "search for a cluster's structures on the learned potential PET-OMat-S v1.0.0 (54 atoms): 182 s on 8 vCPUs (AMD EPYC).", "r²SCAN+rVV10 points of a first look at a cluster, in the DFT code, 7 runs (54 atoms): 50 to 197 s each on 8 vCPUs (AMD EPYC, AMD EPYC 9755, Intel Xeon).", "r²SCAN+rVV10 points of a first look at a cluster (first steps chosen on PET-MAD-S v1.6.0, corrected to them), in the DFT code, 9 runs (54 atoms): 61 to 230 s each on 8 vCPUs (AMD EPYC, AMD EPYC 9755, Intel Xeon).", "r²SCAN+rVV10 points of a first look at a cluster (first steps chosen on PET-OMat-S v1.0.0, corrected to them), in the DFT code, 4 runs (54 atoms): 96 to 140 s each on 8 vCPUs (AMD EPYC, AMD EPYC 9755, Intel Xeon).", "r²SCAN+rVV10 points that relax a cluster (first steps chosen on PET-MAD-S v1.6.0, corrected to them), in the DFT code, 4 runs (54 atoms): 74 to 383 s each on 8 vCPUs (AMD EPYC, Intel Xeon).", "r²SCAN+rVV10 points that relax a cluster (first steps chosen on PET-OMat-S v1.0.0, corrected to them), in the DFT code, 3 runs (54 atoms): 57 to 230 s each on 8 vCPUs (AMD EPYC, Intel Xeon).", "r²SCAN+rVV10 points that relax a cluster, in the DFT code (54 atoms): 57 s on 8 vCPUs (AMD EPYC 9755).", "r²SCAN+rVV10 points that relax a cluster, with the search for lower states (first steps chosen on PET-OMat-S v1.0.0, corrected to them), in the DFT code, 3 runs (54 atoms): 296 to 532 s each on 16 vCPUs (AMD EPYC, AMD EPYC 9755, Intel Xeon).", "r²SCAN+rVV10 points that relax a cluster, with the search for lower states (first steps chosen on PET-MAD-S v1.6.0, corrected to them), in the DFT code (54 atoms): 437 s on 16 vCPUs (Intel Xeon 6975P-C).", "PBEsol points that relax a cluster, with the search for lower states (first steps chosen on PET-OMat-S v1.0.0, corrected to them), in the DFT code (54 atoms): 83 s on 16 vCPUs (AMD EPYC).", "rev-vdW-DF2 points that relax a cluster, with the search for lower states (first steps chosen on PET-OMat-S v1.0.0, corrected to them), in the DFT code (54 atoms): 120 s on 16 vCPUs (AMD EPYC).", "r²SCAN+rVV10 single points of a cluster lifted off its slab, with the search for lower states, in the DFT code, 2 runs (4 atoms): 100 to 252 s each on 8 vCPUs (AMD EPYC 9755).", "PBEsol points that relax a cluster, with the search for lower states (first steps chosen on PET-MAD-S v1.6.0, corrected to them), in the DFT code (54 atoms): 131 s on 16 vCPUs (AMD EPYC).", "rev-vdW-DF2 points that relax a cluster, with the search for lower states (first steps chosen on PET-MAD-S v1.6.0, corrected to them), in the DFT code (54 atoms): 189 s on 16 vCPUs (Intel Xeon)."]}